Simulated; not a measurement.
{"material": "P-62m Pd₂Si(11-21) on R-3m LiCoO₂(0001)", "family": "metals on semiconductors and insulators", "design": {"substrate": "LiCoO2", "film": "Pd2Si", "fit": 1}, "method": "One abrupt interface between two stoichiometric slabs in vacuum, at 0 K, with the film strained to the substrate. Indices are on the axes of each space group's standard setting. Each crystal was relaxed beforehand in r²SCAN+rVV10 in VASP. The learned potential PET-MAD ranked its faces and endings, and with D3 chose the arrangement, and but for magnetic metals and some other magnets set the film's thinning and inner displacements and each slab's far face, which DFT holds as they are. r²SCAN+rVV10 in our DFT code (PAW, 480 eV, dipole correction) relaxed up to 6 Å on each side of the interface, and the same atoms of each slab alone, for up to three pairs of endings. The values are those of the pair with the highest work of separation less the cost of its two cuts, which is the potential's less what the bare slabs gain in DFT. Band edges are those of the unstrained bulk crystals in HSE06, plus any spin–orbit shift from r²SCAN in VASP, lined up by the atoms' potentials in each slab's middle, and followed to the interface along any field there.", "check_against_measurements": {"summary": "The barriers were compared with published measurements on 249 pairs, whatever face was measured and with a pair's two barriers related by its measured gap, and were 0.45 eV off for electrons and 0.53 for holes (root mean square), with the largest misses on wide gaps. Their differences between two substrates under one metal beat predicting none, though for electrons only narrowly without the gaps of over 5 eV, but those between two metals on one substrate didn't: they were 0.44 eV off against 0.38, though 70% of those measured at 0.2 eV or more had the right sign. The works were compared with those of 62 pairs, mostly from liquid drops on ceramics or glass and then raised by 28% (the median by which the solid metals' calculated surface energies exceed their liquids' measured surface tensions), and were 0.76 J/m² too high on average, most of all on nitrides, SiC and diamond, and their differences were worse than predicting none (1.04 against 0.54 J/m²). The dipole is unchecked. Where two metals' barriers were calculated to differ by 0.65 eV or more, the measured difference was typically a third of that, so a ranking of metals is the calculation's, and may not hold in real contacts. The 25 electron barriers that were calculated at 0.6 eV or less, with 1.5 eV or more for holes, were 0.5 eV too low on average. About a fifth of the library was added after this comparison: most of its magnets, ordered alloys and semimetals, every crystal of over 24 atoms, and those with Pr, Nd or a noble gas. Eleven electron barriers with those metals, seven of them Cr's, were then 0.77 eV off, or 0.43 without Cr on BN, which was 2.2 eV too low. Three more were stopped unfinished.", "properties": {"electron barrier": {"bar": "missed, with an error in a change of substrate of 0.63 eV, against a bar of 0.40 and 1.31 for predicting no change", "least_change_taken_as_resolved": "0.65 eV"}, "hole barrier": {"bar": "missed, with an error in a change of substrate of 0.80 eV, against a bar of 0.40 and 1.71 for predicting no change", "least_change_taken_as_resolved": "0.8 eV"}}, "failed": {"a barrier's change between two metals on one substrate": "an error of 0.44 eV, against a bar of 0.40 and 0.38 for predicting no change", "work of separation": "an error in a change of 1.04 J/m², against a bar of 0.45 and 0.54 for predicting no change"}}, "known_limit": "Against measurements of liquid metals on crystals with a gap, this method's works of separation did worse than predicting no change. They are those of ideal, clean faces, and can be many times the measured ones, above all on diamond, SiC and nitrides. Our DFT code often warns that a k-mesh, which is shifted off Γ, lacks the crystal's symmetry. For 107 bulk crystals with that warning, the HSE06 gaps were within 0.1 eV of VASP's. Its effect on the slabs is untested.", "warnings": ["LiCoO₂ is taken to have no magnetic order, and so has no spin here, whether or not r²SCAN would give it a moment.", "Nothing tests how far the two crystals would react in time, or whether this interface could be grown. Other faces, endings or oxygen contents can give very different values."], "caution": "Some of these results are doubtful; see the notes after them.", "substrate": {"formula": "LiCoO2", "space_group": "R-3m", "lattice_lengths_A": [2.803, 2.803, 13.86], "face": "(0001)", "cells_in_the_ending": 2, "outer_planes_before_relaxing": "Li, O₂ at 1.3 Å, Co₂ at 2.3 Å", "on_the_relaxed_bare_face": "each element's outermost atom lies at a depth of 0.0 Å for Li, 0.9 Å for O and 1.9 Å for Co", "hse06_gap_eV": 4.25, "r2scan_rvv10_gap_without_spin_orbit_coupling_eV": 1.92, "spin_orbit_coupling_included": false, "bare_ionisation_energy_eV": 4.05, "bare_electron_affinity_eV": -0.21}, "film": {"formula": "Pd2Si", "space_group": "P-62m", "lattice_lengths_A": [6.466, 6.466, 3.492], "face": "(11-21)", "cells_in_the_ending": 1, "outer_planes_before_relaxing": "Pd₂Si₂, Pd₃ at 0.6 Å, PdSi at 1.2 Å, Pd₂Si₂ at 2.5 Å", "on_the_relaxed_bare_face": "each element's outermost atom lies at a depth of 0.0 Å for Si and 0.0 Å for Pd", "note": "The lattice lengths are the unstrained crystal's, and the bare levels the strained film's.", "bare_work_function_eV": 5.07}, "fit": "1 cell of Pd₂Si(11-21) on 8 of LiCoO₂(0001), with [1-213] along [1-540], in 54.4 Å² and 173 atoms; the film is strained by +2.0% and +0.1% in the plane and −0.6% along its normal", "values": {"electron_barrier_eV": 2.49, "hole_barrier_eV": 1.76, "work_of_separation_J_per_m2": 0.86, "shortest_distance_across_A": 2.74, "interface_dipole_eV": 2.79}, "standard_errors": {}, "definitions": {"electron_barrier_eV": "The substrate's conduction edge less the Fermi level.", "hole_barrier_eV": "The Fermi level less the substrate's valence edge.", "work_of_separation_J_per_m2": "The energy to part the interface into two relaxed slabs, with the film still strained.", "shortest_distance_across_A": "The shortest distance between an atom of the substrate and one of the film.", "interface_dipole_eV": "How far joining raises the film's levels against the substrate's, from where a common vacuum level puts them."}, "search": ["the learned potential PET-MAD, with D3's dispersion, relaxed 32 placings, and has a work of separation of 1.16 J/m² for this one", "LiCoO₂(0001) is made neutral by a partly filled outer plane, and ends, before relaxing and in 2 cells of its face, in Li, O₂ at 1.3 Å, Co₂ at 2.3 Å", "Pd₂Si ends, before relaxing and in one cell of its face, in Pd₂Si₂, Pd₃ at 0.6 Å, PdSi at 1.2 Å, Pd₂Si₂ at 2.5 Å"], "other_endings": [], "bonding": "shortest distance across 2.74 Å (Si–Li, the film's atom first); contacts within 1.17 times their covalent radii and 0.7 Å of both atoms' shortest: Si–Li 3.7 per nm² at 2.74 Å, Pd–Li 12.9 per nm² at 2.78–2.88 Å", "structure": {"cell_A": [[-7.008, 2.428, 0.0], [-1.402, -7.283, 0.0], [0.0, 0.0, 43.2]], "symbols": "Li O O Co Co O O Li Li O O Co Co O O Li Li O O Co Co O O Li Li O O Co Co O O Li Li O O Co Co O O Li Li O O Co Co O O Li Li O O Co Co O O Li Li O O Co Co O O Li Li O O Co Co O O Li Li O O Co Co O O Li Li O O Co Co O O Li Li O O Co Co O O Li Li O O Co Co O O Li Li O O Co Co O O Li Li O O Co Co O O Li Li O O Co Co O O Li Si Pd Pd Pd Pd Pd Pd Si Si Si Pd Pd Pd Pd Pd Pd Si Si Si Pd Pd Pd Pd Pd Pd Si Si Si Pd Pd Pd Pd Pd Pd Si Si Si Pd Pd Pd Pd Pd Pd Si Si", "substrate_atoms": 128, "positions_from_the_learned_potential_A": [[-4.25, 0.78, 6.52], [-2.79, -4.85, 7.47], [-5.62, -4.87, 7.4], [-4.2, -5.66, 8.42], [-5.61, 1.61, 8.47], [-4.19, 0.82, 9.47], [-4.22, -4.06, 9.45], [-5.6, -4.86, 10.76], [-5.6, 0.0, 10.77], [-5.61, 1.62, 12.07], [-4.2, -5.66, 12.07], [-4.2, -4.05, 13.09], [-4.2, 0.81, 13.09], [-5.61, -4.86, 14.11], [-5.61, 0.0, 14.11], [-4.2, -5.66, 15.4], [-5.61, 1.62, 15.4], [-4.2, 0.81, 16.69], [-4.2, -4.05, 16.69], [-5.61, 0.0, 17.71], [-5.61, -4.86, 17.71], [-4.2, -5.66, 18.73], [-5.61, 1.62, 18.73], [-4.22, -4.05, 20.06], [-4.21, 0.81, 20.07], [-5.62, -4.86, 21.33], [-2.79, -4.85, 21.34], [-5.61, 1.62, 22.4], [-4.2, -5.66, 22.34], [-4.23, -4.06, 23.33], [-4.18, 0.82, 23.38], [-5.58, -4.84, 24.5], [-2.85, -1.64, 6.52], [-8.4, -4.85, 7.47], [-2.82, -0.01, 7.4], [-1.39, -0.81, 8.42], [-4.21, -0.81, 8.47], [-2.79, -1.61, 9.47], [-2.82, -6.48, 9.45], [-2.8, -0.0, 10.76], [-4.2, -2.43, 10.77], [-4.2, -0.81, 12.07], [-1.4, -0.81, 12.07], [-2.8, -6.47, 13.09], [-2.8, -1.62, 13.09], [-2.8, 0.0, 14.11], [-4.2, -2.43, 14.11], [-1.4, -0.81, 15.4], [-4.2, -0.81, 15.4], [-2.8, -1.62, 16.69], [-2.8, -6.47, 16.69], [-4.2, -2.43, 17.71], [-2.8, 0.0, 17.71], [-1.4, -0.81, 18.73], [-4.2, -0.81, 18.73], [-2.8, -6.47, 20.06], [-2.81, -1.62, 20.07], [-2.82, -0.01, 21.33], [-8.39, -4.85, 21.35], [-4.21, -0.81, 22.39], [-1.39, -0.81, 22.34], [-2.83, -6.48, 23.33], [-2.77, -1.61, 23.36], [-2.76, -0.05, 24.41], [-7.05, -4.07, 6.52], [-4.19, -2.42, 7.47], [-7.03, -2.44, 7.4], [-5.6, -3.23, 8.42], [-1.41, -5.67, 8.47], [-6.99, -4.04, 9.47], [-5.62, -1.63, 9.45], [-7.01, -2.43, 10.76], [-8.4, -4.85, 10.77], [-1.4, -5.66, 12.07], [-5.61, -3.24, 12.07], [-5.61, -1.62, 13.09], [-7.01, -4.05, 13.09], [-7.01, -2.43, 14.11], [-8.41, -4.86, 14.11], [-5.61, -3.24, 15.4], [-1.4, -5.66, 15.4], [-7.01, -4.05, 16.69], [-5.61, -1.62, 16.69], [-8.41, -4.86, 17.71], [-7.01, -2.43, 17.71], [-5.61, -3.24, 18.73], [-1.4, -5.66, 18.73], [-5.61, -1.62, 20.06], [-7.01, -4.04, 20.07], [-7.03, -2.43, 21.33], [-4.2, -2.42, 21.34], [-1.41, -5.66, 22.39], [-5.6, -3.23, 22.34], [-5.62, -1.63, 23.33], [-6.98, -4.03, 23.37], [-7.03, -2.36, 24.41], [-1.44, -4.07, 6.52], [-5.59, 0.01, 7.47], [-1.42, -2.44, 7.4], [-7.0, -0.81, 8.42], [-2.81, -3.24, 8.47], [-1.39, -4.04, 9.47], [-7.02, 0.8, 9.45], [-1.4, -2.43, 10.76], [-2.8, -4.85, 10.77], [-2.8, -3.24, 12.07], [-7.01, -0.81, 12.07], [-7.01, 0.81, 13.09], [-1.4, -4.05, 13.09], [-1.4, -2.43, 14.11], [-2.8, -4.86, 14.11], [-7.01, -0.81, 15.4], [-2.8, -3.24, 15.4], [-1.4, -4.05, 16.69], [-7.01, 0.81, 16.69], [-2.8, -4.86, 17.71], [-1.4, -2.43, 17.71], [-7.01, -0.81, 18.73], [-2.8, -3.24, 18.73], [-7.01, 0.81, 20.06], [-1.41, -4.04, 20.07], [-1.41, -2.43, 21.32], [-5.59, 0.01, 21.35], [-2.81, -3.24, 22.38], [-7.0, -0.8, 22.34], [-7.03, 0.8, 23.33], [-1.38, -4.02, 23.36], [-1.39, -2.41, 24.51], [-4.03, -3.94, 36.65], [-6.07, -5.11, 36.68], [-7.07, 0.78, 36.18], [-3.11, -1.72, 36.24], [-1.65, -4.24, 36.23], [-3.69, -6.24, 35.68], [-5.86, -2.49, 35.68], [-7.99, -4.05, 35.73], [-4.71, -0.03, 35.73], [-1.56, -2.51, 34.51], [-3.7, -3.74, 34.28], [-6.16, -5.17, 33.91], [-0.64, -0.26, 33.84], [-6.16, -0.41, 33.84], [-1.18, -4.87, 33.51], [-3.41, -1.0, 33.51], [-5.55, -2.65, 33.22], [-3.68, -5.9, 33.22], [-6.28, 1.23, 32.07], [-1.45, -2.44, 32.04], [-3.88, -3.86, 31.57], [-6.78, -3.81, 31.52], [-3.89, 0.9, 31.52], [-5.96, -1.09, 31.06], [-1.13, 0.26, 31.06], [-3.31, -1.37, 30.96], [-1.45, -4.6, 30.96], [-5.31, -4.67, 29.73], [-6.06, 1.37, 29.57], [-1.49, -2.48, 29.28], [-4.37, -2.47, 29.11], [-2.94, -4.97, 29.1], [-3.49, 0.24, 28.94], [-7.14, -3.11, 28.95], [-1.06, -0.11, 28.5], [-6.22, -0.84, 28.5], [-3.43, -3.59, 27.01], [-5.55, -4.81, 27.23], [-6.61, 1.05, 26.77], [-2.52, -1.39, 26.88], [-1.07, -3.9, 26.88], [-3.02, -6.02, 26.51], [-5.32, -2.02, 26.52], [-7.63, -3.79, 26.67], [-4.31, 0.15, 26.65]], "relaxed_positions_A": [[-4.25, 0.78, 6.52], [-2.79, -4.85, 7.47], [-5.62, -4.87, 7.4], [-4.2, -5.66, 8.42], [-5.61, 1.61, 8.47], [-4.19, 0.82, 9.47], [-4.22, -4.06, 9.45], [-5.6, -4.86, 10.76], [-5.6, 0.0, 10.77], [-5.61, 1.62, 12.07], [-4.2, -5.66, 12.07], [-4.2, -4.05, 13.09], [-4.2, 0.81, 13.09], [-5.61, -4.86, 14.11], [-5.61, 0.0, 14.11], [-4.2, -5.66, 15.4], [-5.61, 1.62, 15.4], [-4.2, 0.81, 16.69], [-4.2, -4.05, 16.69], [-5.61, 0.0, 17.71], [-5.61, -4.86, 17.71], [-4.2, -5.66, 18.73], [-5.61, 1.62, 18.73], [-4.21, -4.05, 20.03], [-4.2, 0.81, 20.04], [-5.62, -4.86, 21.32], [-2.79, -4.85, 21.33], [-5.61, 1.62, 22.38], [-4.2, -5.66, 22.33], [-4.22, -4.06, 23.31], [-4.18, 0.82, 23.36], [-5.58, -4.84, 24.45], [-2.85, -1.64, 6.52], [-8.4, -4.85, 7.47], [-2.82, -0.01, 7.4], [-1.39, -0.81, 8.42], [-4.21, -0.81, 8.47], [-2.79, -1.61, 9.47], [-2.82, -6.48, 9.45], [-2.8, -0.0, 10.76], [-4.2, -2.43, 10.77], [-4.2, -0.81, 12.07], [-1.4, -0.81, 12.07], [-2.8, -6.47, 13.09], [-2.8, -1.62, 13.09], [-2.8, 0.0, 14.11], [-4.2, -2.43, 14.11], [-1.4, -0.81, 15.4], [-4.2, -0.81, 15.4], [-2.8, -1.62, 16.69], [-2.8, -6.47, 16.69], [-4.2, -2.43, 17.71], [-2.8, 0.0, 17.71], [-1.4, -0.81, 18.73], [-4.2, -0.81, 18.73], [-2.81, -6.47, 20.03], [-2.8, -1.62, 20.04], [-2.81, -0.01, 21.32], [-8.39, -4.85, 21.34], [-4.21, -0.81, 22.37], [-1.39, -0.81, 22.33], [-2.82, -6.48, 23.32], [-2.78, -1.62, 23.34], [-2.77, -0.05, 24.36], [-7.05, -4.07, 6.52], [-4.19, -2.42, 7.47], [-7.03, -2.44, 7.4], [-5.6, -3.23, 8.42], [-1.41, -5.67, 8.47], [-6.99, -4.04, 9.47], [-5.62, -1.63, 9.45], [-7.01, -2.43, 10.76], [-8.4, -4.85, 10.77], [-1.4, -5.66, 12.07], [-5.61, -3.24, 12.07], [-5.61, -1.62, 13.09], [-7.01, -4.05, 13.09], [-7.01, -2.43, 14.11], [-8.41, -4.86, 14.11], [-5.61, -3.24, 15.4], [-1.4, -5.66, 15.4], [-7.01, -4.05, 16.69], [-5.61, -1.62, 16.69], [-8.41, -4.86, 17.71], [-7.01, -2.43, 17.71], [-5.61, -3.24, 18.73], [-1.4, -5.66, 18.73], [-5.61, -1.62, 20.03], [-7.01, -4.05, 20.04], [-7.02, -2.43, 21.32], [-4.2, -2.42, 21.33], [-1.41, -5.67, 22.37], [-5.6, -3.23, 22.33], [-5.62, -1.63, 23.32], [-6.98, -4.03, 23.36], [-7.03, -2.37, 24.36], [-1.44, -4.07, 6.52], [-5.59, 0.01, 7.47], [-1.42, -2.44, 7.4], [-7.0, -0.81, 8.42], [-2.81, -3.24, 8.47], [-1.39, -4.04, 9.47], [-7.02, 0.8, 9.45], [-1.4, -2.43, 10.76], [-2.8, -4.85, 10.77], [-2.8, -3.24, 12.07], [-7.01, -0.81, 12.07], [-7.01, 0.81, 13.09], [-1.4, -4.05, 13.09], [-1.4, -2.43, 14.11], [-2.8, -4.86, 14.11], [-7.01, -0.81, 15.4], [-2.8, -3.24, 15.4], [-1.4, -4.05, 16.69], [-7.01, 0.81, 16.69], [-2.8, -4.86, 17.71], [-1.4, -2.43, 17.71], [-7.01, -0.81, 18.73], [-2.8, -3.24, 18.73], [-7.01, 0.81, 20.03], [-1.4, -4.05, 20.04], [-1.41, -2.43, 21.31], [-5.59, 0.01, 21.34], [-2.81, -3.24, 22.36], [-7.0, -0.8, 22.33], [-7.03, 0.8, 23.32], [-1.39, -4.02, 23.34], [-1.4, -2.42, 24.47], [-4.05, -3.95, 36.66], [-6.09, -5.12, 36.68], [-7.09, 0.77, 36.18], [-3.13, -1.73, 36.24], [-1.68, -4.25, 36.24], [-3.72, -6.25, 35.69], [-5.88, -2.5, 35.69], [-8.01, -4.06, 35.74], [-4.73, -0.04, 35.74], [-1.58, -2.52, 34.52], [-3.72, -3.75, 34.28], [-6.18, -5.18, 33.92], [-0.66, -0.27, 33.85], [-6.18, -0.43, 33.85], [-1.2, -4.88, 33.52], [-3.43, -1.01, 33.52], [-5.58, -2.66, 33.22], [-3.7, -5.91, 33.22], [-6.3, 1.22, 32.08], [-1.47, -2.45, 32.05], [-3.91, -3.87, 31.58], [-6.8, -3.82, 31.53], [-3.91, 0.89, 31.53], [-5.97, -1.1, 31.05], [-1.15, 0.25, 31.05], [-3.3, -1.37, 30.94], [-1.45, -4.59, 30.94], [-5.32, -4.68, 29.74], [-6.07, 1.36, 29.59], [-1.51, -2.49, 29.28], [-4.4, -2.47, 29.09], [-2.95, -4.99, 29.09], [-3.49, 0.24, 28.95], [-7.15, -3.11, 28.95], [-1.06, -0.12, 28.47], [-6.24, -0.84, 28.47], [-3.41, -3.58, 26.94], [-5.53, -4.8, 27.26], [-6.6, 1.05, 26.8], [-2.52, -1.38, 26.89], [-1.06, -3.91, 26.89], [-2.98, -6.01, 26.49], [-5.29, -1.99, 26.49], [-7.6, -3.79, 26.64], [-4.29, 0.18, 26.63]], "largest_force_eV_per_A": 0.01}, "notes_on_the_results": {"warnings": ["LiCoO₂'s bare levels, and so the dipole, are those of its partly filled plane, and may be far from a real surface's. So may the line-up, where the crystals hardly bond."]}, "run_times": ["structure search with the learned potential PET-MAD and D3 (173 atoms): 401 s on 16 vCPUs (AMD EPYC).", "r²SCAN+rVV10 potentials and edges of a bulk crystal in our DFT code (4 atoms): 6 s on 16 vCPUs (AMD EPYC).", "HSE06 band edges of a bulk crystal in our DFT code (4 atoms): 6 s on 16 vCPUs (AMD EPYC).", "r²SCAN+rVV10 relaxation of a slab in our DFT code, 3 runs (45 to 173 atoms): 39 to 277 s each on 16 vCPUs (AMD EPYC).", "r²SCAN+rVV10 single point of a slab in our DFT code, 3 runs (45 to 173 atoms): 31 to 281 s each on 16 vCPUs (AMD EPYC)."]}